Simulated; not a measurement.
{"property": "binding of a point defect to a dislocation", "host": "Ta", "host_structure": "bcc", "dislocation": "1/2⟨111⟩ edge dislocation", "burgers_vector": "1/2⟨111⟩, 2.84 Å long", "line": "⟨112⟩", "glide_plane": "{110}", "defect": "Co in place of Ta", "series": ["Substitutes for Ta, and its vacancy, at the 1/2⟨111⟩ edge dislocation in Ta, by defect", "Co in place of Ta at the dislocations of Ta, by dislocation", "Substitutional Co at the 1/2⟨111⟩ edge dislocation in bcc elements, by host"], "definition": "The defect's energy in the perfect crystal less that at its best place found at the core, each over the same cell without it, so that a positive value means attraction. The defect is defined by the atoms added and removed, and may take any shape.", "cell": "A periodic cell of 414 atoms, 8.0 Å long along the line, has two straight dislocations of opposite sign. Each lies 20 Å from the nearest other, and the cell was strained to cancel its mean normal stresses across the line, which leaves shear stresses of up to 0.3 GPa. One dislocation takes the defect.", "method": "Plane-wave PAW DFT in our DFT code, at 0 K, with no vibrations or spin–orbit coupling. Every run has a cutoff of 330 eV (the middle of its fade, and below the program's default for many elements), with our DFT code's larger frozen core for Ta, and Gaussian smearing of 0.25 eV. PBEsol relaxed the structures, at its own lattice. The values in r²SCAN and RPBE are single points on those, scaled to each one's own volume. Each supercell's energy follows our DFT code's search for lower electronic states, magnetic ones included. The reference is a perfect supercell of 216 atoms with the same length along the line. Forces are under 0.02 eV/Å, with the atoms over 11 Å across the line from the defect held, on a 1×1×2 k-mesh that is shifted by a quarter step. Half-shifted meshes of 2×2×8 and 3×3×8 in the two cells, run from the same moments with no new search, change PBEsol's binding by -0.02 eV, which is added to each method's value. They also decide between places within 0.08 eV.", "search": "At the core the learned potential PET-OMat made 47 relaxations, from unlike sites and from random leaps. DFT relaxed 6 structures: the lowest of those and some sites picked for their strain or bonding. The perfect crystal was searched likewise, with 1 in DFT.", "known_errors": "This kind of calculation narrowly missed its check against measurements. r²SCAN gave 9 of 13 bindings within a factor of 1.5 (median error 18%), while H in Al, N in Fe, O in Ta and Ag in Al were 36 to 70% too weak. Differences between like cases had 13 of 16 signs right, but a median error of 53%, where 50% was allowed. That covers only the hosts Al, Fe, Ni, Cu, Ag, Ta and W. In a test with embedded-atom potentials, this cell bound a vacancy 8% more strongly in W and 2% more strongly in Fe than a cell over twice as wide. In 5 DFT repeats, a line at least half as long again changed the binding by 0.015 eV (3%) on average. In 11 random cases, a search twice as wide and from another seed changed none by over 0.03 eV (3%). On nine bindings in Al, Cu, Mo and W, eight of them in smaller cells, r²SCAN in VASP differed by 0.012 eV (2%) on average, and by at most 0.035 eV (9%). On 27 in Al, Nb and Ta it differed by 0.029 eV (4%) on average, and most for Fe, whose moments differed too: by 0.12 eV (14%) in Ta, and by 0.23 eV in Nb, where our DFT code found no binding. In 58 tests of r²SCAN, PBEsol and RPBE on small cells, these settings gave forces within 0.5% of those at 600 eV with the default cores.", "binding_energy_eV": {"PBEsol": 0.9, "r²SCAN": 0.78, "RPBE": 0.84}, "agreement": "All find attraction. They span 0.12 eV, or 14% of their mean size.", "by_place": {"about": "PBEsol's binding at each unlike place that it relaxed, on the relaxations' mesh, plus the finer meshes' change of the best place's binding. So the other rows can be 0.1 eV off.", "columns": ["x from the core's middle (Å)", "y", "the clean site's volume (% over the crystal's)", "nearest atoms", "binding (eV)"], "rows": [[0.0, -0.9, -2.7, "8 Ta at 2.42–2.93 Å", 0.9], [-0.9, -0.9, -3.2, "8 Ta at 2.42–2.97 Å", 0.88], [-1.8, -0.9, -3.3, "8 Ta at 2.42–3.02 Å", 0.82], [0.0, -3.2, -3.8, "12 Ta at 2.60–3.20 Å", 0.36], [-14.5, 0.0, -0.3, "14 Ta at 2.75–3.30 Å", 0.03, "between the dislocations"], [0.5, 2.0, 11.5, "8 Ta at 2.55–3.15 Å", -0.56]]}, "structures_in_PBEsol": {"about": "Of the main states. Atoms are given in Å from the guest, with z along the line, and at the core y normal to {110}. The crystal's nearest neighbours are 2.84 Å apart. A Löwdin charge depends on its basis, and suits only a comparison of the two places.", "clean_core": {"atoms_unlike_the_crystal's_by_common_neighbour_analysis_in_8.04_ang_of_line": {"other": 13}}, "at_the_core": {"ang_from_the_core's_middle": 0.9, "side": "the extra half-plane's (compressed)", "clean_site's_Voronoi_volume_percent_over_the_crystal's": -2.7, "nearest_atoms": "8 Ta at 2.42–2.93 Å", "ang_off_its_site": 0.28, "host_atoms_that_moved_over_0.3_bonds": 0, "Lowdin_charge_e": 0.41, "moment_added_to_the_cell_muB": 0.0, "atoms": ["Co 0.00 0.00 0.00", "Ta 2.39 0.38 0.11", "Ta -2.39 0.38 -0.11", "Ta 0.87 -2.09 -1.31", "Ta -0.88 -2.09 1.31", "Ta -0.84 0.20 -2.73", "Ta 0.84 0.20 2.73", "Ta -0.43 2.58 -1.32", "Ta 0.41 2.58 1.32", "Ta 1.69 0.31 -2.54", "Ta -1.69 0.32 2.54", "Ta 1.81 -2.11 1.36", "Ta -1.82 -2.11 -1.36", "Ta 2.72 2.78 -1.33", "Ta -2.73 2.78 1.33", "Ta 3.56 -1.95 -1.30"]}, "in_the_perfect_crystal": {"nearest_atoms": "14 Ta at 2.77–3.30 Å", "ang_off_its_site": 0.0, "host_atoms_that_moved_over_0.3_bonds": 0, "Lowdin_charge_e": 0.42, "moment_added_to_the_cell_muB": 0.0, "atoms": ["Co 0.00 0.00 0.00", "Ta 0.92 -2.26 -1.31", "Ta -0.92 2.26 1.31", "Ta 2.77 0.00 -0.01", "Ta -2.77 0.00 0.01", "Ta -0.92 -2.26 1.31", "Ta 0.92 2.26 -1.31", "Ta -0.93 0.00 -2.63", "Ta 0.93 0.00 2.63", "Ta -1.90 -2.32 -1.34", "Ta 1.90 2.32 1.34", "Ta 1.90 -2.32 1.35", "Ta -1.90 2.32 -1.35", "Ta 1.89 0.00 -2.70", "Ta -1.89 0.00 2.70"]}}, "run_times": ["PBEsol relaxation of the host alone in the dipole's cell, with a search for lower electronic states, in our DFT code (414 atoms): 88 s on one H200.", "a search of a defect's sites and shapes, with the learned potential PET-OMat, 2 runs (216 to 414 atoms): 62 to 105 s each on 16 vCPUs (AMD EPYC).", "PBEsol relaxation of the defect in the dipole's cell, with a search for lower electronic states, in our DFT code, 6 runs (414 atoms): 74 to 86 s each on one H100.", "PBEsol single point of the host alone in the dipole's cell, on a finer mesh, in our DFT code (414 atoms): 34 s on one H100.", "PBEsol single point of the defect in the dipole's cell, on a finer mesh, in our DFT code, 2 runs (414 atoms): 35 s each on one H100.", "r²SCAN single point of the defect in the dipole's cell, with a search for lower electronic states, in our DFT code (414 atoms): 108 s on one H100.", "r²SCAN single point of the host alone in the dipole's cell, with a search for lower electronic states, in our DFT code (414 atoms): 118 s on one H100.", "RPBE single point of the defect in the dipole's cell, with a search for lower electronic states, in our DFT code (414 atoms): 54 s on one H100.", "RPBE single point of the host alone in the dipole's cell, with a search for lower electronic states, in our DFT code (414 atoms): 64 s on one H200.", "PBEsol relaxation of the host alone in the perfect supercell, with a search for lower electronic states, in our DFT code (216 atoms): 687 s on 16 vCPUs (AMD EPYC).", "PBEsol relaxation of the defect in the perfect supercell, with a search for lower electronic states, in our DFT code (216 atoms): 26 s on one H100.", "PBEsol single point of the host alone in the perfect supercell, on a finer mesh, in our DFT code (216 atoms): 20 s on one H200.", "PBEsol single point of the defect in the perfect supercell, on a finer mesh, in our DFT code (216 atoms): 21 s on one H100.", "r²SCAN single point of the defect in the perfect supercell, with a search for lower electronic states, in our DFT code (216 atoms): 26 s on one H100.", "r²SCAN single point of the host alone in the perfect supercell, with a search for lower electronic states, in our DFT code (216 atoms): 1,145 s on 16 vCPUs (AMD EPYC).", "RPBE single point of the defect in the perfect supercell, with a search for lower electronic states, in our DFT code (216 atoms): 31 s on one H100.", "RPBE single point of the host alone in the perfect supercell, with a search for lower electronic states, in our DFT code (216 atoms): 814 s on 16 vCPUs (AMD EPYC)."]}